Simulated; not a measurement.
{"series": "Adsorption of the monoaminosilanes on 4H-SiC(0001), with one OH on each top Si atom", "what_changes": "the amino group", "about": "These values are gathered from the members' own records, and the series may have further members that aren't given here. A pair of members is compared in the methods that have both. The methods disagree on it if two put it in opposite orders, each by more than any stated margin, and it's otherwise too close to tell if one is within that margin. Signs are counted likewise. A percentage is null where the mean size is within the margin. Agreement between methods doesn't show that they're right.", "quantities": [{"quantity": "adsorption energy, in eV", "methods_and_checks": ["Plane-wave PAW DFT, with one adsorbate in a periodic slab's cell. A learned potential proposed the poses, r²SCAN+rVV10 relaxed the best, and the other functionals took its lowest structure, which they relaxed again on metals and left as it was elsewhere, so another form may be lower in them. Each value is for the lowest structure found in which the adsorbate stays whole, counted from the clean slab and the free adsorbate, and is negative for binding. A member that reacted in every start, or in effect in its lowest structure, is missing. Reactions weren't searched for and no barrier was calculated, so a member with no remark on a lower product may be only metastable too. Members can also differ in their cell, as each one's coverage shows, and unlike surfaces in their slab's thickness and in how fully they're ended."], "members": [{"member": "SiH3(NMe2)", "note": "1.0 per nm²; hydrogen-bonded; its class is unchecked against measurements", "r²SCAN+rVV10": -0.54, "rev-vdW-DF2": -0.49, "RPBE-D3": -0.46, "HSE06-D3": -0.54, "ωB97M-V": -0.57}, {"member": "SiH3(NiPr2)", "note": "1.0 per nm²; no bond to the surface; its class is unchecked against measurements", "r²SCAN+rVV10": -0.55, "rev-vdW-DF2": -0.45, "RPBE-D3": -0.51, "HSE06-D3": -0.53, "ωB97M-V": -0.61}, {"member": "SiH3(NSi2H6)", "note": "1.0 per nm²; no bond to the surface; its class is unchecked against measurements", "r²SCAN+rVV10": -0.47, "rev-vdW-DF2": -0.44, "RPBE-D3": -0.46, "HSE06-D3": -0.57, "ωB97M-V": -0.55}], "agreement": {"margin": 0.05, "all methods": {"on_each_member's_sign": {"agree": 3, "disagree": 0}, "on_each_pair's_order": {"agree": 0, "disagree": 0, "too_close_to_tell": 3}}, "rev-vdW-DF2 against r²SCAN+rVV10": {"on_each_member's_sign": {"agree": 3, "disagree": 0}, "on_each_pair's_order": {"agree": 0, "disagree": 0, "too_close_to_tell": 3}, "mean_difference": 0.06, "mean_absolute_difference_as_percent_of_the_mean_size": 11.5, "mean_absolute_difference_in_changes_between_members_as_percent_of_their_mean_size": 87.5}, "RPBE-D3 against r²SCAN+rVV10": {"on_each_member's_sign": {"agree": 3, "disagree": 0}, "on_each_pair's_order": {"agree": 0, "disagree": 0, "too_close_to_tell": 3}, "mean_difference": 0.0433, "mean_absolute_difference_as_percent_of_the_mean_size": 8.3, "mean_absolute_difference_in_changes_between_members_as_percent_of_their_mean_size": 87.5}, "HSE06-D3 against r²SCAN+rVV10": {"on_each_member's_sign": {"agree": 3, "disagree": 0}, "on_each_pair's_order": {"agree": 0, "disagree": 0, "too_close_to_tell": 3}, "mean_difference": -0.0267, "mean_absolute_difference_as_percent_of_the_mean_size": 7.7, "mean_absolute_difference_in_changes_between_members_as_percent_of_their_mean_size": 150.0}, "ωB97M-V against r²SCAN+rVV10": {"on_each_member's_sign": {"agree": 3, "disagree": 0}, "on_each_pair's_order": {"agree": 1, "disagree": 0, "too_close_to_tell": 2}, "mean_difference": -0.0567, "mean_absolute_difference_as_percent_of_the_mean_size": 10.9, "mean_absolute_difference_in_changes_between_members_as_percent_of_their_mean_size": 62.5}}}]}